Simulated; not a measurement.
{"series": "H at the Σ9 (114)[1-10] symmetric tilt boundary of fcc metals", "what_changes": "the host", "about": "These values are gathered from the members' own records, and the series may have further members that aren't given here. A pair of members is compared in the methods that have both. The methods disagree on it if two put it in opposite orders, each by more than any stated margin, and it's otherwise too close to tell if one is within that margin. Signs are counted likewise. A percentage is null where the mean size is within the margin. Agreement between methods doesn't show that they're right.", "quantities": [{"quantity": "segregation energy, in eV: the guest's lowest form at the boundary less its lowest in the bulk, so negative where it's bound", "methods_and_checks": ["r²SCAN relaxations, from a learned potential's search, with the other methods as single points on those structures, scaled to their own lattices. They're at 0 K, with one guest in a small periodic cell. In our tests on 14 cases in metals, twice the area moved the lowest segregation energy by 0.04 eV on average (6% of the mean size, and at most 0.20 eV), and the change in the work of separation by 0.05 eV on average (5% of the mean size, and at most 0.39 eV). Harder searches on other potentials found a form over 0.05 eV lower, in the bulk or at the boundary, in none of 40 random cases, and on the faces in 1 of 40. This sort missed its lab check, of segregation energies in metals. Differences between guests' enthalpies in one metal were off by 0.43 eV, or 139% of their measured size. The median of three of our higher-energy boundaries stood for a polycrystal. Ours is the lowest site's energy at 0 K, while a measurement is made hot, and averages over many sites."], "members": [{"member": "Cu", "r²SCAN": -0.11, "PBEsol": -0.11, "RPBE": -0.08}, {"member": "Rh", "r²SCAN": -0.21, "PBEsol": -0.2, "RPBE": -0.18}, {"member": "Ir", "r²SCAN": -0.8, "PBEsol": -0.76, "RPBE": -0.71}], "agreement": {"margin": 0.05, "all methods": {"on_each_member's_sign": {"agree": 3, "disagree": 0}, "on_each_pair's_order": {"agree": 3, "disagree": 0}}, "PBEsol against r²SCAN": {"on_each_member's_sign": {"agree": 3, "disagree": 0}, "on_each_pair's_order": {"agree": 3, "disagree": 0}, "mean_difference": 0.0167, "mean_absolute_difference_as_percent_of_the_mean_size": 4.5, "mean_absolute_difference_in_changes_between_members_as_percent_of_their_mean_size": 5.8}, "RPBE against r²SCAN": {"on_each_member's_sign": {"agree": 3, "disagree": 0}, "on_each_pair's_order": {"agree": 3, "disagree": 0}, "mean_difference": 0.05, "mean_absolute_difference_as_percent_of_the_mean_size": 13.4, "mean_absolute_difference_in_changes_between_members_as_percent_of_their_mean_size": 8.7}}}, {"quantity": "change in the ideal work of separation, in eV for each guest, when the boundary is parted into two free faces, with the guest in its lowest form on or just under either face", "methods_and_checks": ["r²SCAN relaxations, from a learned potential's search, with the other methods as single points on those structures, scaled to their own lattices. They're at 0 K, with one guest in a small periodic cell. In our tests on 14 cases in metals, twice the area moved the lowest segregation energy by 0.04 eV on average (6% of the mean size, and at most 0.20 eV), and the change in the work of separation by 0.05 eV on average (5% of the mean size, and at most 0.39 eV). Harder searches on other potentials found a form over 0.05 eV lower, in the bulk or at the boundary, in none of 40 random cases, and on the faces in 1 of 40. This sort passed its lab check, of the sign of a guest's effect on cohesion in metals. Most of those measurements are loose, and the size of the change is unchecked."], "members": [{"member": "Cu", "r²SCAN": -0.66, "PBEsol": -0.56, "RPBE": -0.56}, {"member": "Rh", "note": "In r²SCAN, on the faces, the cell without the guest is magnetic, which may be an artefact. So its faces are metastable, and the value of a guest that disturbs them is unsure by up to about 0.5 eV.", "r²SCAN": -0.73, "PBEsol": -0.65, "RPBE": -0.65}, {"member": "Ir", "note": "The parted cell's thin grains or its second boundary changed as it relaxed. ", "r²SCAN": -0.96, "PBEsol": -0.88, "RPBE": -0.91}], "agreement": {"margin": 0.05, "all methods": {"on_each_member's_sign": {"agree": 3, "disagree": 0}, "on_each_pair's_order": {"agree": 3, "disagree": 0}}, "PBEsol against r²SCAN": {"on_each_member's_sign": {"agree": 3, "disagree": 0}, "on_each_pair's_order": {"agree": 3, "disagree": 0}, "mean_difference": 0.0867, "mean_absolute_difference_as_percent_of_the_mean_size": 11.1, "mean_absolute_difference_in_changes_between_members_as_percent_of_their_mean_size": 6.7}, "RPBE against r²SCAN": {"on_each_member's_sign": {"agree": 3, "disagree": 0}, "on_each_pair's_order": {"agree": 3, "disagree": 0}, "mean_difference": 0.0767, "mean_absolute_difference_as_percent_of_the_mean_size": 9.8, "mean_absolute_difference_in_changes_between_members_as_percent_of_their_mean_size": 16.7}}}]}